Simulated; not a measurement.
{"formula": "CsBaVO4", "space_group": "Pnma", "property": "phonon spectrum", "method": {"name": "harmonic phonons by finite displacements in r²SCAN", "program": "Our DFT code for the forces and phonopy 4.13 for the interpolation, with our own scripts for the force constants and sums", "known_error": "In our tests of r²SCAN, 11 of 136 crystals with a measured structure had an imaginary mode, and in 7 crystals whose lowest mode was at 20i to 73i cm⁻¹, VASP's lay within 9 cm⁻¹ of it."}, "notes": ["The force constants are from frozen waves at 8 distinct wavevectors, on a superlattice that is at least 12 Å across.", "The LO–TO splitting is from Born charges and ε∞ found by perturbation theory in our DFT code with r²SCAN.", "The optical frequencies at Γ are without the shift of the longitudinal modes.", "The zone's boundary is listed only where a wave doubles the cell.", "The dispersion's lines are in the reciprocal axes of the conventional cell, and run from Γ up to the wave that doubles the primitive cell. A point with * is interpolated, which is least sure for the lowest branches, and can make a real mode imaginary. At ζ = 0 the longitudinal modes have their shift for that direction.", "A negative frequency is an imaginary one.", "Wavevectors q are in the reciprocal axes of the conventional cell.", "The remaining notes are on the crystal's structure and ground state.", "In a chromate or an alkali metal's vanadate, the gap in r²SCAN can be too wide, as four were by 15 to 23% in our tests."], "caution": "Some of these results are doubtful; see the notes after them.", "structure": {"cell": {"a": 8.1, "b": 6.032, "c": 10.539}, "sites": [["Cs", "4c", 0.1468, 0.25, 0.083], ["Ba", "4c", 0.0006, 0.25, 0.6939], ["V", "4c", 0.2208, 0.25, 0.4147], ["O", "4c", 0.0118, 0.25, 0.4263], ["O", "4c", 0.2965, 0.25, 0.5673], ["O", "8d", 0.2175, 0.5139, 0.8362]], "relaxed_in": "r²SCAN", "starting_structure": "a guess, made by putting other elements into another crystal's structure, and relaxing or resizing it with learned potentials"}, "values": {"has_imaginary_modes": true, "most_imaginary_frequency_cm-1": -39, "most_imaginary_at": "Γ", "highest_frequency_cm-1": 895, "optical_frequencies_at_gamma_cm-1": [-39, 39, 46, 47, 48, 56, 66, 70, 72, 73, 73, 74, 75, 80, 84, 85, 89, 89, 90, 96, 106, 119, 123, 124, 127, 130, 135, 136, 141, 142, 142, 142, 144, 148, 153, 156, 161, 163, 167, 168, 169, 180, 190, 192, 194, 320, 324, 326, 329, 332, 341, 342, 344, 355, 357, 362, 364, 371, 375, 377, 379, 387, 387, 388, 389, 783, 784, 784, 787, 787, 788, 804, 807, 816, 825, 837, 851, 852, 858, 860, 864], "highest_longitudinal_frequency_at_gamma_cm-1": 895, "frequencies_at_zone_boundary_cm-1": {"q = (0, 0, 1/2)": [-26, -26, 28, 28, 37, 37, 60, 60, 62, 62, 71, 71, 73, 73, 75, 75, 81, 81, 83, 83, 92, 92, 93, 93, 122, 122, 126, 126, 136, 136, 142, 142, 143, 143, 148, 148, 153, 153, 153, 153, 170, 170, 179, 179, 182, 182, 205, 205, 323, 323, 329, 329, 333, 333, 347, 347, 359, 359, 364, 364, 374, 374, 375, 375, 381, 381, 396, 396, 784, 784, 787, 787, 792, 792, 812, 812, 831, 831, 852, 852, 856, 856, 868, 868], "q = (1/2, 0, 0)": [11, 11, 37, 37, 43, 43, 45, 45, 72, 72, 72, 72, 75, 75, 77, 77, 84, 84, 93, 93, 96, 96, 98, 98, 111, 111, 124, 124, 129, 129, 133, 133, 146, 146, 147, 147, 151, 151, 164, 164, 168, 168, 179, 179, 191, 191, 192, 192, 323, 323, 328, 328, 334, 334, 349, 349, 358, 358, 363, 363, 369, 369, 375, 375, 379, 379, 389, 389, 785, 785, 785, 785, 786, 786, 816, 816, 828, 828, 840, 840, 863, 863, 882, 882], "q = (1/2, 0, 1/2)": [20, 20, 35, 35, 50, 50, 56, 56, 59, 59, 73, 73, 78, 78, 80, 80, 83, 83, 94, 94, 96, 96, 97, 97, 107, 107, 124, 124, 129, 129, 129, 129, 146, 146, 150, 150, 157, 157, 157, 157, 180, 180, 180, 180, 180, 180, 189, 189, 324, 324, 327, 327, 336, 336, 349, 349, 359, 359, 366, 366, 366, 366, 374, 374, 380, 380, 386, 386, 785, 785, 786, 786, 793, 793, 810, 810, 834, 834, 836, 836, 864, 864, 879, 879], "q = (0, 1/2, 1/2)": [34, 34, 56, 56, 57, 57, 63, 63, 65, 65, 69, 69, 74, 74, 77, 77, 81, 81, 83, 83, 93, 93, 105, 105, 116, 116, 121, 121, 135, 135, 135, 135, 138, 138, 149, 149, 162, 162, 170, 170, 174, 174, 183, 183, 193, 193, 197, 197, 324, 324, 326, 326, 336, 336, 336, 336, 356, 356, 359, 359, 371, 371, 388, 388, 391, 391, 393, 393, 782, 782, 786, 786, 806, 806, 815, 815, 821, 821, 850, 850, 852, 852, 873, 873], "q = (0, 1/2, 0)": [42, 42, 44, 44, 61, 61, 65, 65, 65, 65, 67, 67, 69, 69, 77, 77, 85, 85, 92, 92, 94, 94, 101, 101, 114, 114, 125, 125, 130, 130, 136, 136, 137, 137, 149, 149, 164, 164, 167, 167, 179, 179, 180, 180, 192, 192, 193, 193, 327, 327, 328, 328, 334, 334, 338, 338, 357, 357, 360, 360, 371, 371, 383, 383, 390, 390, 394, 394, 785, 785, 788, 788, 809, 809, 811, 811, 819, 819, 850, 850, 855, 855, 871, 871], "q = (1/2, 1/2, 0)": [46, 46, 46, 46, 66, 66, 66, 66, 73, 73, 73, 73, 80, 80, 80, 80, 87, 87, 87, 87, 101, 101, 101, 101, 116, 116, 116, 116, 132, 132, 132, 132, 140, 140, 140, 140, 168, 168, 168, 168, 178, 178, 178, 178, 192, 192, 192, 192, 326, 326, 326, 326, 341, 341, 341, 341, 360, 360, 360, 360, 369, 369, 369, 369, 383, 383, 383, 383, 785, 785, 785, 785, 813, 813, 813, 813, 838, 838, 838, 838, 863, 863, 863, 863], "q = (1/2, 1/2, 1/2)": [50, 50, 50, 50, 64, 64, 64, 64, 73, 73, 73, 73, 81, 81, 81, 81, 89, 89, 89, 89, 97, 97, 97, 97, 115, 115, 115, 115, 130, 130, 130, 130, 142, 142, 142, 142, 167, 167, 167, 167, 180, 180, 180, 180, 195, 195, 195, 195, 325, 325, 325, 325, 336, 336, 336, 336, 362, 362, 362, 362, 374, 374, 374, 374, 383, 383, 383, 383, 784, 784, 784, 784, 811, 811, 811, 811, 839, 839, 839, 839, 865, 865, 865, 865]}, "dispersion_cm-1": {"(ζ, 0, 0)": {"ζ = 0": [-39, 0, 0, 0, 39, 46, 47, 48, 56, 66, 70, 72, 73, 73, 74, 75, 80, 84, 86, 89, 89, 90, 96, 106, 119, 123, 124, 127, 130, 135, 135, 141, 142, 142, 144, 148, 152, 156, 161, 163, 167, 168, 169, 180, 188, 190, 194, 207, 320, 324, 326, 329, 332, 341, 342, 344, 357, 359, 362, 364, 371, 375, 377, 379, 387, 388, 389, 395, 783, 784, 784, 787, 787, 788, 807, 816, 825, 829, 837, 852, 858, 860, 864, 895], "ζ = 1/4*": [-32, 19, 21, 38, 41, 43, 48, 51, 59, 63, 68, 70, 74, 74, 75, 78, 82, 86, 87, 91, 93, 97, 98, 101, 115, 119, 123, 127, 128, 131, 132, 138, 144, 144, 146, 148, 152, 155, 162, 164, 167, 169, 171, 183, 185, 191, 193, 202, 321, 324, 326, 330, 331, 338, 344, 348, 357, 359, 360, 365, 371, 373, 377, 377, 383, 384, 386, 394, 784, 784, 784, 786, 787, 787, 808, 822, 823, 829, 837, 849, 861, 863, 868, 892], "ζ = 1/2": [11, 11, 37, 37, 43, 43, 45, 45, 72, 72, 72, 72, 75, 75, 77, 77, 84, 84, 93, 93, 96, 96, 98, 98, 111, 111, 124, 124, 129, 129, 133, 133, 146, 146, 147, 147, 151, 151, 164, 164, 168, 168, 179, 179, 191, 191, 192, 192, 323, 323, 328, 328, 334, 334, 349, 349, 358, 358, 363, 363, 369, 369, 375, 375, 379, 379, 389, 389, 785, 785, 785, 785, 786, 786, 816, 816, 828, 828, 840, 840, 863, 863, 882, 882]}, "(0, ζ, 0)": {"ζ = 0": [-39, 0, 0, 0, 39, 47, 48, 56, 66, 70, 72, 73, 73, 74, 75, 77, 80, 84, 85, 89, 89, 90, 98, 106, 119, 123, 124, 127, 130, 135, 135, 141, 142, 142, 142, 144, 153, 156, 161, 163, 167, 167, 168, 180, 190, 192, 194, 207, 320, 324, 326, 329, 332, 341, 342, 344, 355, 357, 364, 364, 371, 375, 377, 379, 387, 387, 388, 389, 783, 784, 787, 787, 788, 804, 807, 816, 825, 837, 851, 852, 858, 860, 864, 871], "ζ = 1/4*": [12, 29, 39, 41, 48, 53, 54, 57, 64, 68, 71, 71, 72, 76, 77, 79, 80, 83, 87, 88, 88, 95, 107, 107, 112, 118, 125, 126, 130, 130, 135, 137, 140, 145, 149, 150, 157, 159, 162, 164, 170, 177, 178, 179, 181, 193, 196, 200, 324, 328, 331, 331, 332, 335, 338, 340, 355, 359, 360, 367, 368, 373, 379, 380, 386, 386, 391, 396, 783, 785, 786, 792, 795, 807, 807, 818, 820, 830, 850, 850, 857, 857, 864, 873], "ζ = 1/2": [42, 42, 44, 44, 61, 61, 65, 65, 65, 65, 67, 67, 69, 69, 77, 77, 85, 85, 92, 92, 94, 94, 101, 101, 114, 114, 125, 125, 130, 130, 136, 136, 137, 137, 149, 149, 164, 164, 167, 167, 179, 179, 180, 180, 192, 192, 193, 193, 327, 327, 328, 328, 334, 334, 338, 338, 357, 357, 360, 360, 371, 371, 383, 383, 390, 390, 394, 394, 785, 785, 788, 788, 809, 809, 811, 811, 819, 819, 850, 850, 855, 855, 871, 871]}, "(0, 0, ζ)": {"ζ = 0": [-39, 0, 0, 0, 39, 46, 47, 48, 56, 66, 70, 72, 73, 73, 74, 75, 80, 84, 85, 89, 89, 90, 96, 106, 119, 123, 126, 130, 135, 135, 140, 142, 142, 142, 144, 148, 153, 153, 156, 161, 163, 167, 169, 180, 190, 192, 194, 215, 320, 324, 326, 329, 332, 341, 342, 346, 355, 357, 362, 364, 371, 375, 377, 380, 387, 387, 389, 392, 783, 784, 784, 787, 787, 804, 807, 814, 825, 837, 851, 852, 856, 860, 864, 869], "ζ = 1/4*": [-36, -10, 15, 30, 33, 43, 44, 54, 64, 66, 71, 72, 73, 74, 75, 77, 80, 80, 83, 87, 89, 89, 95, 102, 120, 124, 125, 128, 134, 137, 141, 142, 142, 143, 143, 150, 152, 153, 155, 158, 163, 171, 173, 177, 187, 190, 196, 212, 321, 324, 327, 330, 331, 337, 346, 346, 357, 358, 361, 364, 372, 374, 376, 380, 383, 383, 392, 395, 784, 784, 786, 787, 787, 799, 810, 814, 827, 835, 851, 852, 856, 858, 866, 868], "ζ = 1/2": [-26, -26, 28, 28, 37, 37, 60, 60, 62, 62, 71, 71, 73, 73, 75, 75, 81, 81, 83, 83, 92, 92, 93, 93, 122, 122, 126, 126, 136, 136, 142, 142, 143, 143, 148, 148, 153, 153, 153, 153, 170, 170, 179, 179, 182, 182, 205, 205, 323, 323, 329, 329, 333, 333, 347, 347, 359, 359, 364, 364, 374, 374, 375, 375, 381, 381, 396, 396, 784, 784, 787, 787, 792, 792, 812, 812, 831, 831, 852, 852, 856, 856, 868, 868]}}, "density_of_states": {"bin_width_cm-1": 50, "percent_of_modes": [5, 22, 15, 15, 0, 0, 10, 14, 0, 0, 0, 0, 0, 0, 0, 6, 8, 5], "percent_imaginary": 0.3}, "mean_frequency_cm-1": null, "zero_point_energy_meV_per_atom": null, "vibrational_entropy_J_per_K_mol_atoms": null, "isochoric_heat_capacity_J_per_K_mol_atoms": null}, "ground_state": {"method": "r²SCAN", "program": "our DFT code", "energy_above_hull_meV_per_atom": 0, "magnetic_order": "none"}, "notes_on_the_results": {"notes": ["There are imaginary modes at 2 of the 8 wavevectors that were calculated. The lowest calculated mode is 39i cm⁻¹ at Γ. It has 58% of its kinetic energy on O and 29% on Ba, and moves the atoms mostly along b. O moves furthest. So the crystal would distort at 0 K, unless zero-point motion prevents it. Heat can make such a structure stable, which harmonic phonons can't show.", "The sums over the modes don't count as values, since they need every mode to be real. With every imaginary mode, which is 0.3% of all, taken as a real one of the same size, the sums over the zone give a mean frequency of 306 cm⁻¹, a zero-point energy of 56.9 meV per atom, and at 298 K an entropy of 28.7 and a heat capacity of 20.0 J/(K·mol of atoms). The lowest gap in the spectrum runs from 215 to 320 cm⁻¹."]}, "run_times": {"this_property": ["Our DFT code, r²SCAN single point (28 atoms, 32 k-points): 48 s on 4 vCPUs (Intel Xeon).", "Our DFT code, r²SCAN single point, 109 runs: from 9 s (28 atoms, 32 k-points) to 68 s (56 atoms, 16 k-points) on 16 vCPUs, summing to 58 min.", "Our DFT code, r²SCAN DFPT permittivity and Born charges with their ground state (28 atoms, 24 k-points, further k-points of its own for the field's response): 20 s on 16 vCPUs (Intel Xeon).", "phonopy, phonon spectrum and thermal properties from given force constants (28 atoms): 13 s on 4 vCPUs (Intel Xeon).", "phonopy, phonon density of states from given force constants (28 atoms): 2 s on 4 vCPUs (Intel Xeon).", "phonopy, phonon dispersion from given force constants (28 atoms): 2 s on 4 vCPUs (Intel Xeon).", "Together these used 16 vCPU-hours."]}}